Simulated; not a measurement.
{"formula": "La5Mg8Si8", "space_group": "C2/m", "property": "plasma frequency and Fermi velocity", "method": {"name": "r²SCAN", "program": "The DFT code and BoltzTraP2 26.3.1", "known_error": "In our tests on 28 metals, its plasma frequencies missed the measured ones by 13% in the median and were mostly too high, most of all in the magnets Fe and FeSn, at 1.7 and 2.6 times the measured."}, "notes": ["BoltzTraP2 interpolated the bands from 841 irreducible k-points. The sums over the Fermi surface are at 300 K, without spin–orbit coupling. The plasma frequency is Drude's, unscreened. All electrons are taken to have one mean free path λ, which isn't calculated. Correlations that make electrons heavier are left out."], "structure": {"cell": {"a": 16.628, "b": 4.531, "c": 13.281, "beta": 92.49}, "sites": [["La", "2a", 0, 0, 0], ["La", "4i", 0.3963, 0, 0.2484], ["La", "4i", 0.4028, 0, 0.5641], ["Mg", "4i", 0.0765, 0, 0.2518], ["Mg", "4i", 0.1985, 0, 0.5681], ["Mg", "4i", 0.2827, 0, 0.7704], ["Mg", "4i", 0.3191, 0, 0.9945], ["Si", "4i", 0.0333, 0, 0.5829], ["Si", "4i", 0.163, 0, 0.8929], ["Si", "4i", 0.2266, 0, 0.3643], ["Si", "4i", 0.4358, 0, 0.8467]], "relaxed_in": "r²SCAN", "starting_structure": "a guess, made by putting other elements into a known structure and scaling its cell"}, "values": {"plasma_frequency_eV": 1.39, "rms_fermi_velocity_1e5_m_per_s": 2.54, "resistivity_times_mean_free_path_1e-16_ohm_m2": 72.5, "lowest_plasma_frequency_eV": 0.91, "highest_plasma_frequency_eV": 1.96, "resistivity_times_mean_free_path_along_best_axis_1e-16_ohm_m2": 41.6, "resistivity_times_mean_free_path_along_worst_axis_1e-16_ohm_m2": 147}, "ground_state": {"method": "r²SCAN", "program": "dft", "energy_above_hull_meV_per_atom": 13, "magnetic_order": "none"}, "notes_on_the_results": {"notes": ["The plasma frequency is 1.96 eV along b, 1.09 along [10−1] and 0.91 at 12° from [101], with a root mean square of 1.39. On their own k-mesh, these sums have 0.27 states per eV and atom at the Fermi level.", "The resistivity times λ is 41.6 × 10⁻¹⁶ Ω m² along b, 95.2 at 7° from [10−1] and 147 at 6° from [101], with a harmonic mean of 72.5."]}, "run_times": {"this_property": ["r²SCAN single point with band energies, 7 runs (21 atoms, 96 k-points): from 18 s (bands at 50 k-points) to 2.1 min (bands at 320 k-points) on 16 vCPUs, summing to 6.8 min.", "BoltzTraP2, band interpolation and Boltzmann transport, 4 runs (21 atoms, 5 bands): from 2 s (124 irreducible k-points) to 4 s (841 irreducible k-points) on 4 vCPUs (Intel Xeon), summing to 11 s.", "Together these used 1.8 vCPU-hours."]}}